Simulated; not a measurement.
{"property": "nucleation of a metal on a surface: a small cluster, flat against heaped", "metal": "In", "atoms": 5, "substrate": "graphene", "series": ["In clusters on graphene, by the number of atoms", "Clusters of 5 atoms on graphene, by the metal", "Clusters of 5 In atoms, by the substrate"], "slab": "It's one free-standing layer. Its cell has 50 atoms.", "method": "Plane-wave PAW DFT, with a dipole correction, a 4×4 k-mesh and 0.05 eV of Gaussian smearing, from which the energies are extrapolated to none. r²SCAN+rVV10 (cutoff 450 eV) chose the structures. PBEsol (420 eV) and rev-vdW-DF2 (420 eV) relaxed those again wherever they give a value, with no wider search. Each of these has its own lattice constant. In the DFT code each final energy had a search for lower electronic states with collinear spins, which doesn't try every magnetic order. There is no spin–orbit, zero-point or thermal term, and no vibrations were calculated. The free atom is in each method's lowest state, which needn't be the real atom's.", "search": "The learned potentials PET-MAD-S v1.6.0 and PET-OMat-S v1.0.0 (with D3) and a third one relaxed 470 random, grown and altered starts, and any that split or came within 4.3 Å of its periodic image was dropped. r²SCAN+rVV10 at 450 eV on a 2×2 k-mesh shifted off Γ began to relax 21 of their low structures, and went on with 8, of which 4 had the full settings. A potential also chose some of the relaxations' steps, but every structure here ends on DFT's own forces (at most 0.06 eV/Å, or 0.08 in the other relaxed methods).", "definitions": "A cluster is heaped if an atom sits on top of others, or stands over 1.2 Å above one and clearly further from the slab, so an upright one counts. Any other is called flat, and can be tilted, puckered or even three-dimensional. Either may be a saddle. One under which a bond of the slab has parted counts apart, as reacted. Reactions, alloying and defects weren't searched for. But for their difference, the energies are of the lower of flat and heaped, and a positive binding is a gain.", "known_errors": "This method missed our own marks against measurements. In r²SCAN+rVV10, dimers' binding on metals had a median error of 47% (0.09 eV; always guessing the measured median gives 34%), too strong in 6 of 14, with the right sign in 10 of 11 changes over 0.1 eV. Lone atoms' binding, nearly all on metals, had a median error of 26% (0.53 eV; always guessing the measured median gives 15%), too strong in 21 of 26, with the right sign in 48 of 62 changes over 0.1 eV. Whether the flat cluster of six is the lower gave the observed wetting in 50 of 59 pairs, and wrongly said 'wets' in 9 and 'does not wet' in 0, while guessing that metals alone are wetted gets 50. No nitride, silica or passivated face was among these. A search of twice the effort from another seed, on 25 random pairs of this sort, ended over 0.1 eV lower for 8 of 129 structures and as much higher for 1 (by at most 1.2 eV, or 11% of that one's binding against free atoms). It found 6 forms that the first hadn't, and missed 3. With a denser mesh (and a metal one layer thicker) or a wider sheet, the binding per atom of 12 clusters of four against free atoms moved by at most 0.09 eV (2%). Heaped less flat moved by at most 0.11 eV (10% of its mean size), but for one case whose new search missed the lowest heap, by 2.0 eV.", "energies_eV": {"heaped less flat, for the whole cluster (positive if flat is lower)": {"r²SCAN+rVV10": -0.03, "PBEsol": -0.15, "rev-vdW-DF2": 0.01}, "binding per atom, against lone adatoms": {"r²SCAN+rVV10": 0.69, "PBEsol": 0.62, "rev-vdW-DF2": 0.58}, "binding of the last atom, against a lone adatom": {"r²SCAN+rVV10": 1.05, "PBEsol": 1.06, "rev-vdW-DF2": 0.87}, "binding per atom, against free atoms": {"r²SCAN+rVV10": 1.56, "PBEsol": 1.58, "rev-vdW-DF2": 1.48}, "binding against two clusters, of 3 and 2 atoms": {"r²SCAN+rVV10": 1.92, "PBEsol": 2.13, "rev-vdW-DF2": 1.75}}, "agreement_on_the_sign": {"heaped less flat, for the whole cluster (positive if flat is lower)": "too close to tell, as a value is within 0.05 eV of zero", "binding per atom, against lone adatoms": "all 3 methods agree"}, "structures_in_r²SCAN+rVV10": {"surface_cell_ang": [[12.27, 0.0], [6.14, 10.63]], "flat": {"shape": "planar", "raised_atoms": 0, "distances_between_neighbours_ang": [2.86, 2.86, 2.9, 2.93, 3.01, 3.53, 3.75], "each_atom's_nearest_in_the_slab_ang": ["C 3.48", "C 3.50", "C 3.34", "C 3.58", "C 3.34"], "heights_over_the_clean_slab's_highest_atom_but_H_ang": [3.35, 3.48, 3.32, 3.53, 3.17], "largest_move_of_a_slab_atom_but_H_ang": 0.02, "bader_charge_e": 0.35, "atoms'_Hirshfeld_moments_muB": [0.2, 0.3, 0.2, 0.4, 0.1], "moment_of_the_cell_muB": 1.3, "work_function_eV": 3.9, "binding_within_the_cluster_lifted_off_and_frozen_eV": 6.89, "binding_of_that_frozen_cluster_to_the_slab_eV": 0.86, "distance_to_its_periodic_image_ang": 6.5, "atoms_from_its_middle_ang": ["In 1.67 -2.02 -0.02", "In -1.13 -1.44 0.11", "In 2.68 0.73 -0.05", "In -0.12 1.27 0.16", "In -3.10 1.47 -0.20"], "nearest_slab_atoms_ang": ["C 2.77 0.98 -3.38", "C -2.14 0.98 -3.37", "C -3.37 0.27 -3.36", "C -2.14 2.40 -3.37", "C 1.54 -1.14 -3.39", "C -0.92 -1.14 -3.37", "C -4.60 0.98 -3.37", "C 2.77 -1.85 -3.39", "C 1.54 0.27 -3.38", "C 0.31 0.98 -3.38", "C -3.37 3.11 -3.37", "C 3.99 0.27 -3.38", "C 0.31 -1.85 -3.38", "C -2.14 -1.85 -3.35", "C -4.60 2.40 -3.38", "C 2.76 2.40 -3.37", "C 0.31 2.40 -3.37", "C 2.77 -3.27 -3.38", "C -0.92 0.27 -3.37", "C 0.31 -3.27 -3.38"]}, "heaped": {"shape": "three-dimensional", "raised_atoms": 1, "distances_between_neighbours_ang": [2.84, 2.84, 2.96, 2.97, 2.98, 3.42, 3.45, 3.47], "each_atom's_nearest_in_the_slab_ang": ["C 3.40", "C 3.47", "C 3.40", "C 5.53", "C 3.48"], "heights_over_the_clean_slab's_highest_atom_but_H_ang": [3.34, 3.34, 3.37, 5.48, 3.32], "largest_move_of_a_slab_atom_but_H_ang": 0.01, "bader_charge_e": 0.23, "atoms'_Hirshfeld_moments_muB": [0.0, 0.2, 0.2, 0.4, 0.0], "moment_of_the_cell_muB": 0.9, "work_function_eV": 4.06, "binding_within_the_cluster_lifted_off_and_frozen_eV": 6.97, "binding_of_that_frozen_cluster_to_the_slab_eV": 0.81, "distance_to_its_periodic_image_ang": 8.0, "atoms_from_its_middle_ang": ["In 0.35 2.18 -0.42", "In -2.13 0.52 -0.43", "In 0.05 -2.18 -0.40", "In -0.48 -0.36 1.71", "In 2.20 -0.15 -0.45"], "nearest_slab_atoms_ang": ["C 0.00 -2.69 -3.77", "C 0.00 1.56 -3.75", "C 0.00 2.98 -3.75", "C -1.23 0.85 -3.76", "C 1.23 -0.56 -3.76", "C 0.00 -1.27 -3.76", "C 2.46 -1.27 -3.77", "C -2.46 1.56 -3.77", "C 1.23 0.85 -3.76", "C -1.23 -0.56 -3.76", "C 3.68 -0.56 -3.77", "C -3.69 0.85 -3.78", "C 2.46 1.56 -3.77", "C 1.23 3.69 -3.76", "C 1.23 -3.40 -3.77", "C 3.68 0.86 -3.78", "C -1.23 -3.40 -3.77", "C -2.46 -1.27 -3.77", "C -3.69 -0.56 -3.78"]}}, "lone_adatom": {"binding_against_the_free_atom_eV": {"r²SCAN+rVV10": 0.86, "PBEsol": 0.96, "rev-vdW-DF2": 0.9}, "in_r²SCAN+rVV10": {"each_atom's_nearest_in_the_slab_ang": ["C 2.78, C 2.78, C 2.78, C 2.79, C 2.79, C 2.79"], "heights_over_the_clean_slab's_highest_atom_but_H_ang": [2.39], "largest_move_of_a_slab_atom_but_H_ang": 0.01, "bader_charge_e": 0.69, "atoms'_Hirshfeld_moments_muB": [0.0], "moment_of_the_cell_muB": 0.0, "work_function_eV": 2.61}}, "free_atom's_unpaired_electrons": {"r²SCAN+rVV10": 1.0, "PBEsol": 1.0, "rev-vdW-DF2": 1.0}, "clean_slab_in_r²SCAN+rVV10": {"work_function_eV": 4.27}, "other_runs": "Those of the lone adatom, the clean slab and the other references are in this pair's record of two atoms, and each smaller cluster's in its own.", "run_times": ["relaxations with a learned potential, and not DFT, 5 runs (55 atoms): 1 to 17 s each on one shared H100.", "search for a cluster's structures on the learned potential PET-MAD-S v1.6.0 (55 atoms): 261 s on 8 vCPUs (AMD EPYC).", "search for a cluster's structures on the learned potential PET-OMat-S v1.0.0 (55 atoms): 396 s on 8 vCPUs (AMD EPYC).", "r²SCAN+rVV10 points of a first look at a cluster, in the DFT code, 8 runs (55 atoms): 63 to 319 s each on 8 vCPUs (AMD EPYC, AMD EPYC 9755, Intel Xeon).", "r²SCAN+rVV10 points of a first look at a cluster (first steps chosen on PET-MAD-S v1.6.0, corrected to them), in the DFT code, 6 runs (55 atoms): 81 to 280 s each on 8 vCPUs (AMD EPYC, AMD EPYC 9755, Intel Xeon).", "r²SCAN+rVV10 points of a first look at a cluster (first steps chosen on PET-OMat-S v1.0.0, corrected to them), in the DFT code, 7 runs (55 atoms): 67 to 239 s each on 8 vCPUs (AMD EPYC, AMD EPYC 9755, Intel Xeon).", "r²SCAN+rVV10 points that relax a cluster (first steps chosen on PET-MAD-S v1.6.0, corrected to them), in the DFT code, 2 runs (55 atoms): 414 to 607 s each on 8 vCPUs (AMD EPYC 9755, Intel Xeon).", "r²SCAN+rVV10 points that relax a cluster (first steps chosen on PET-OMat-S v1.0.0, corrected to them), in the DFT code, 5 runs (55 atoms): 90 to 260 s each on 8 vCPUs (AMD EPYC 9755, Intel Xeon).", "r²SCAN+rVV10 points that relax a cluster, in the DFT code (55 atoms): 204 s on 8 vCPUs (Intel Xeon).", "r²SCAN+rVV10 points that relax a cluster, with the search for lower states (first steps chosen on PET-MAD-S v1.6.0, corrected to them), in the DFT code, 2 runs (55 atoms): 552 to 611 s each on 16 vCPUs (Intel Xeon).", "r²SCAN+rVV10 points that relax a cluster, with the search for lower states (first steps chosen on PET-OMat-S v1.0.0, corrected to them), in the DFT code (55 atoms): 374 s on 16 vCPUs (Intel Xeon).", "r²SCAN+rVV10 points that relax a cluster, with the search for lower states, in the DFT code (55 atoms): 253 s on 16 vCPUs (AMD EPYC).", "PBEsol points that relax a cluster, with the search for lower states (first steps chosen on PET-MAD-S v1.6.0, corrected to them), in the DFT code (55 atoms): 213 s on 16 vCPUs (Intel Xeon).", "rev-vdW-DF2 points that relax a cluster, with the search for lower states (first steps chosen on PET-MAD-S v1.6.0, corrected to them), in the DFT code (55 atoms): 402 s on 16 vCPUs (Intel Xeon).", "r²SCAN+rVV10 single points of a cluster lifted off its slab, with the search for lower states, in the DFT code, 2 runs (5 atoms): 120 to 148 s each on 8 vCPUs (AMD EPYC 9755).", "PBEsol points that relax a cluster, with the search for lower states, in the DFT code (55 atoms): 192 s on 16 vCPUs (AMD EPYC).", "rev-vdW-DF2 points that relax a cluster, with the search for lower states, in the DFT code (55 atoms): 158 s on 16 vCPUs (AMD EPYC)."]}